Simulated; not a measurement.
{"series": "Pairs of Ti on a site of Si with a defect on a site of Si in β-Si3N4, at the charge -2", "what_changes": "the partner", "about": "These values are gathered from the members' own records, and the series may have further members that aren't given here. A pair of members is compared in the methods that have both. The methods disagree on it if two put it in opposite orders, each by more than any stated margin, and it's otherwise too close to tell if one is within that margin. Signs are counted likewise. A percentage is null where the mean size is within the margin. Agreement between methods doesn't show that they're right.", "quantities": [{"quantity": "the relaxation volume with the Fermi level tied to the valence band's edge, in Å³", "methods_and_checks": ["Plane-wave PAW DFT, from supercells' stresses, with each method on its own lattice. Against measurements, and as a share of their mean size, HSE06 missed the volumes of 12 dopants in Si, Ge, GaAs and diamond by 20% on average, the pressure shifts of 16 levels in Si, Ge, GaAs and InP by 19%, and the traceless dipoles of 6 defects in Si and diamond by 26%, with every clear sign right. Most of those levels' shifts are largely the band's own. No other host was checked, and so no oxide or nitride."], "members": [{"member": "B on a site of Si", "note": "In the search this pair lay above its separated parts at every Fermi level, so it isn't bound, and would last only while they can't move.", "HSE06": 2.7, "DD-r²SCAN": 3.0, "r²SCAN": 2.8}, {"member": "Mg on a site of Si", "HSE06": 16.9, "DD-r²SCAN": 16.7, "r²SCAN": 17.1}, {"member": "P on a site of Si", "HSE06": 11.4, "DD-r²SCAN": 11.3, "r²SCAN": 11.5}], "agreement": {"margin": 0.7, "all methods": {"on_each_member's_sign": {"agree": 3, "disagree": 0}, "on_each_pair's_order": {"agree": 3, "disagree": 0}}, "DD-r²SCAN against HSE06": {"on_each_member's_sign": {"agree": 3, "disagree": 0}, "on_each_pair's_order": {"agree": 3, "disagree": 0}, "mean_difference": 0.0, "mean_absolute_difference_as_percent_of_the_mean_size": 1.9, "mean_absolute_difference_in_changes_between_members_as_percent_of_their_mean_size": 3.5}, "r²SCAN against HSE06": {"on_each_member's_sign": {"agree": 3, "disagree": 0}, "on_each_pair's_order": {"agree": 3, "disagree": 0}, "mean_difference": 0.133, "mean_absolute_difference_as_percent_of_the_mean_size": 1.3, "mean_absolute_difference_in_changes_between_members_as_percent_of_their_mean_size": 0.7}}}]}